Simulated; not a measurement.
{"step": "cyclo[C(CHCH)CHCHCHCH]* → cyclo[C(CCH)CHCHCHCH]* + H*", "face": "CoAl(110)", "method": "r²SCAN+rVV10 single points in two plane-wave PAW programs, our DFT code and VASP 6.6.1 (at 600 eV, mostly on its GW or hard potentials, with real-space projectors and from a rough start in RPBE), on a saddle and the minima on its two sides, as rev-vdW-DF2 made them from a learned potential's path. They share the slab of 64 atoms, the k-mesh and the smearing. Both values are without spin, so that they can be compared. rev-vdW-DF2 found no moment at the saddle, though r²SCAN may have a lower, magnetic state. The minima needn't be the lowest states of the reactants and products, and a star marks what is adsorbed. This tests the programs, and says nothing of the functional's own error.", "bonded": {"before": "C to 1 Al and 2 Co; C to 1 Co (×4); C to 1 Al; C to 1 Al and 1 Co", "top": "C to 1 Al and 2 Co; C to 1 Al and 1 Co; H to 1 Co; C to 1 Al; C to 1 Co (×4)", "after": "C to 1 Al and 2 Co (×2); H to 2 Co; C to 1 Al; C to 1 Co (×4)"}, "top_above_the_minimum_before_it_eV": {"our DFT code": 0.587, "VASP": 0.58, "difference": "0.007 eV, 1.2% of their mean size"}, "top_above_the_minimum_after_it_eV": {"our DFT code": 0.982, "VASP": 0.99, "difference": "0.008 eV, 0.8% of their mean size"}, "run_times": ["r²SCAN+rVV10 single point on a slab in our DFT code, with a search for lower electronic states, 3 runs (77 atoms): 94 to 181 s each on 16 vCPUs (AMD EPYC, Intel Xeon)."]}